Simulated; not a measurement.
{"series": "Diffusion of Nb along interfaces of Rh (fcc)", "what_changes": "the liner or cap", "about": "These values are gathered from the members' own records, and the series may have further members that aren't given here. A pair of members is compared in the methods that have both. The methods disagree on it if two put it in opposite orders, each by more than any stated margin, and it's otherwise too close to tell if one is within that margin. Signs are counted likewise. A percentage is null where the mean size is within the margin. Agreement between methods doesn't show that they're right.", "quantities": [{"quantity": "activation energy in the easiest direction, in eV", "methods_and_checks": ["r²SCAN forms and saddles in the DFT code, from a learned potential's search, with the other methods as single points on those structures, scaled to their own lattices. They're at 0 K, with one defect in a small periodic cell. Each activation energy counts from the lowest state in its own cell, so an interface that binds the mover can have a higher one than the crystal and still carry more. H, B, C, N and O were made to travel only as interstitials. Guests weren't tried inside the liner or cap. This sort missed its lab check, of activation energies along wires' interfaces. Differences between liners or caps were off by 0.39 eV, or 128% of their measured size. Real liners and caps are often amorphous, and ours are crystals."], "members": [{"member": "coincidence interface of Rh(111) with O-terminated α-quartz SiO2(0001)", "note": "For Nb as an interstitial, or on a site beside an interstitial Rh atom, at the interface: in this narrow cell it can travel through its periodic image, by a closed row of displaced atoms or by leaving a part of itself behind, which is no lone defect's route. Such forms, and the hops whose proposed paths do so, were set aside, though one such form lies 0.26 eV lower in r²SCAN, at the relaxations' settings. For Nb as an interstitial, or on a site beside an interstitial Rh atom, at the interface: the host can rebuild around it into a structure that is 0.18 eV lower in r²SCAN, at the relaxations' settings. That was set aside, so its forms here are only metastable, and a route through rebuilt ones might have a lower top.", "r²SCAN": 3.22, "PBEsol": 3.33, "RPBE": 3.36}, {"member": "coincidence interface of Rh(111) with Ti-terminated TiN(111)", "note": "For Nb in place of Rh, with one Rh vacancy, at the interface: the host can rebuild around it into a structure that is 0.57 eV lower in r²SCAN, at the relaxations' settings. That was set aside, so its forms here are only metastable, and a route through rebuilt ones might have a lower top.", "r²SCAN": 3.25, "PBEsol": 3.61, "RPBE": 3.04}, {"member": "coincidence interface of Rh(111) with β-Si3N4(0001)", "r²SCAN": 2.96, "PBEsol": 3.11, "RPBE": 2.74}], "agreement": {"margin": 0.05, "all methods": {"on_each_member's_sign": {"agree": 3, "disagree": 0}, "on_each_pair's_order": {"agree": 2, "disagree": 1}}, "PBEsol against r²SCAN": {"on_each_member's_sign": {"agree": 3, "disagree": 0}, "on_each_pair's_order": {"agree": 2, "disagree": 0, "too_close_to_tell": 1}, "mean_difference": 0.207, "mean_absolute_difference_as_percent_of_the_mean_size": 6.6, "mean_absolute_difference_in_changes_between_members_as_percent_of_their_mean_size": 86.2}, "RPBE against r²SCAN": {"on_each_member's_sign": {"agree": 3, "disagree": 0}, "on_each_pair's_order": {"agree": 2, "disagree": 0, "too_close_to_tell": 1}, "mean_difference": -0.0967, "mean_absolute_difference_as_percent_of_the_mean_size": 6.0, "mean_absolute_difference_in_changes_between_members_as_percent_of_their_mean_size": 124.1}}}, {"quantity": "segregation energy of the lowest state, in eV (negative where it's bound)", "methods_and_checks": ["r²SCAN forms and saddles in the DFT code, from a learned potential's search, with the other methods as single points on those structures, scaled to their own lattices. They're at 0 K, with one defect in a small periodic cell. Each activation energy counts from the lowest state in its own cell, so an interface that binds the mover can have a higher one than the crystal and still carry more. H, B, C, N and O were made to travel only as interstitials. Guests weren't tried inside the liner or cap. This sort missed its lab check, of activation energies along wires' interfaces. Differences between liners or caps were off by 0.39 eV, or 128% of their measured size. Real liners and caps are often amorphous, and ours are crystals."], "members": [{"member": "coincidence interface of Rh(111) with O-terminated α-quartz SiO2(0001)", "note": "For Nb as an interstitial, or on a site beside an interstitial Rh atom, at the interface: in this narrow cell it can travel through its periodic image, by a closed row of displaced atoms or by leaving a part of itself behind, which is no lone defect's route. Such forms, and the hops whose proposed paths do so, were set aside, though one such form lies 0.26 eV lower in r²SCAN, at the relaxations' settings. For Nb as an interstitial, or on a site beside an interstitial Rh atom, at the interface: the host can rebuild around it into a structure that is 0.18 eV lower in r²SCAN, at the relaxations' settings. That was set aside, so its forms here are only metastable, and a route through rebuilt ones might have a lower top.", "r²SCAN": -2.46, "PBEsol": -2.29, "RPBE": -2.55}, {"member": "coincidence interface of Rh(111) with Ti-terminated TiN(111)", "note": "For Nb in place of Rh, with one Rh vacancy, at the interface: the host can rebuild around it into a structure that is 0.57 eV lower in r²SCAN, at the relaxations' settings. That was set aside, so its forms here are only metastable, and a route through rebuilt ones might have a lower top.", "r²SCAN": 0.19, "PBEsol": 0.11, "RPBE": 0.13}, {"member": "coincidence interface of Rh(111) with β-Si3N4(0001)", "r²SCAN": -0.54, "PBEsol": -0.52, "RPBE": -0.53}], "agreement": {"margin": 0.05, "all methods": {"on_each_member's_sign": {"agree": 3, "disagree": 0}, "on_each_pair's_order": {"agree": 3, "disagree": 0}}, "PBEsol against r²SCAN": {"on_each_member's_sign": {"agree": 3, "disagree": 0}, "on_each_pair's_order": {"agree": 3, "disagree": 0}, "mean_difference": 0.0367, "mean_absolute_difference_as_percent_of_the_mean_size": 8.5, "mean_absolute_difference_in_changes_between_members_as_percent_of_their_mean_size": 9.4}, "RPBE against r²SCAN": {"on_each_member's_sign": {"agree": 3, "disagree": 0}, "on_each_pair's_order": {"agree": 3, "disagree": 0}, "mean_difference": -0.0467, "mean_absolute_difference_as_percent_of_the_mean_size": 5.0, "mean_absolute_difference_in_changes_between_members_as_percent_of_their_mean_size": 3.8}}}, {"quantity": "activation energy in the easiest direction less the perfect crystal's, in eV", "methods_and_checks": ["r²SCAN forms and saddles in the DFT code, from a learned potential's search, with the other methods as single points on those structures, scaled to their own lattices. They're at 0 K, with one defect in a small periodic cell. Each activation energy counts from the lowest state in its own cell, so an interface that binds the mover can have a higher one than the crystal and still carry more. H, B, C, N and O were made to travel only as interstitials. Guests weren't tried inside the liner or cap. This sort missed its lab check, of activation energies along wires' interfaces. Differences between liners or caps were off by 0.39 eV, or 128% of their measured size. Real liners and caps are often amorphous, and ours are crystals."], "members": [{"member": "coincidence interface of Rh(111) with O-terminated α-quartz SiO2(0001)", "note": "For Nb as an interstitial, or on a site beside an interstitial Rh atom, at the interface: in this narrow cell it can travel through its periodic image, by a closed row of displaced atoms or by leaving a part of itself behind, which is no lone defect's route. Such forms, and the hops whose proposed paths do so, were set aside, though one such form lies 0.26 eV lower in r²SCAN, at the relaxations' settings. For Nb as an interstitial, or on a site beside an interstitial Rh atom, at the interface: the host can rebuild around it into a structure that is 0.18 eV lower in r²SCAN, at the relaxations' settings. That was set aside, so its forms here are only metastable, and a route through rebuilt ones might have a lower top.", "r²SCAN": -0.46, "PBEsol": -0.69, "RPBE": -0.07}, {"member": "coincidence interface of Rh(111) with Ti-terminated TiN(111)", "note": "For Nb in place of Rh, with one Rh vacancy, at the interface: the host can rebuild around it into a structure that is 0.57 eV lower in r²SCAN, at the relaxations' settings. That was set aside, so its forms here are only metastable, and a route through rebuilt ones might have a lower top.", "r²SCAN": -0.43, "PBEsol": -0.42, "RPBE": -0.38}, {"member": "coincidence interface of Rh(111) with β-Si3N4(0001)", "r²SCAN": -0.71, "PBEsol": -0.92, "RPBE": -0.68}], "agreement": {"margin": 0.05, "all methods": {"on_each_member's_sign": {"agree": 3, "disagree": 0}, "on_each_pair's_order": {"agree": 2, "disagree": 1}}, "PBEsol against r²SCAN": {"on_each_member's_sign": {"agree": 3, "disagree": 0}, "on_each_pair's_order": {"agree": 2, "disagree": 0, "too_close_to_tell": 1}, "mean_difference": -0.143, "mean_absolute_difference_as_percent_of_the_mean_size": 28.1, "mean_absolute_difference_in_changes_between_members_as_percent_of_their_mean_size": 85.7}, "RPBE against r²SCAN": {"on_each_member's_sign": {"agree": 3, "disagree": 0}, "on_each_pair's_order": {"agree": 2, "disagree": 0, "too_close_to_tell": 1}, "mean_difference": 0.157, "mean_absolute_difference_as_percent_of_the_mean_size": 29.4, "mean_absolute_difference_in_changes_between_members_as_percent_of_their_mean_size": 128.6}}}, {"quantity": "activation energy of that mover's dilute flux in the easiest direction less the perfect crystal's, in eV (with the segregation energy counted)", "methods_and_checks": ["r²SCAN forms and saddles in the DFT code, from a learned potential's search, with the other methods as single points on those structures, scaled to their own lattices. They're at 0 K, with one defect in a small periodic cell. Each activation energy counts from the lowest state in its own cell, so an interface that binds the mover can have a higher one than the crystal and still carry more. H, B, C, N and O were made to travel only as interstitials. Guests weren't tried inside the liner or cap. This sort missed its lab check, of activation energies along wires' interfaces. Differences between liners or caps were off by 0.39 eV, or 128% of their measured size. Real liners and caps are often amorphous, and ours are crystals."], "members": [{"member": "coincidence interface of Rh(111) with O-terminated α-quartz SiO2(0001)", "note": "For Nb as an interstitial, or on a site beside an interstitial Rh atom, at the interface: in this narrow cell it can travel through its periodic image, by a closed row of displaced atoms or by leaving a part of itself behind, which is no lone defect's route. Such forms, and the hops whose proposed paths do so, were set aside, though one such form lies 0.26 eV lower in r²SCAN, at the relaxations' settings. For Nb as an interstitial, or on a site beside an interstitial Rh atom, at the interface: the host can rebuild around it into a structure that is 0.18 eV lower in r²SCAN, at the relaxations' settings. That was set aside, so its forms here are only metastable, and a route through rebuilt ones might have a lower top.", "r²SCAN": -2.92, "PBEsol": -2.99, "RPBE": -2.63}, {"member": "coincidence interface of Rh(111) with Ti-terminated TiN(111)", "note": "For Nb in place of Rh, with one Rh vacancy, at the interface: the host can rebuild around it into a structure that is 0.57 eV lower in r²SCAN, at the relaxations' settings. That was set aside, so its forms here are only metastable, and a route through rebuilt ones might have a lower top.", "r²SCAN": -0.24, "PBEsol": -0.31, "RPBE": -0.25}, {"member": "coincidence interface of Rh(111) with β-Si3N4(0001)", "r²SCAN": -1.26, "PBEsol": -1.44, "RPBE": -1.21}], "agreement": {"margin": 0.05, "all methods": {"on_each_member's_sign": {"agree": 3, "disagree": 0}, "on_each_pair's_order": {"agree": 3, "disagree": 0}}, "PBEsol against r²SCAN": {"on_each_member's_sign": {"agree": 3, "disagree": 0}, "on_each_pair's_order": {"agree": 3, "disagree": 0}, "mean_difference": -0.107, "mean_absolute_difference_as_percent_of_the_mean_size": 7.2, "mean_absolute_difference_in_changes_between_members_as_percent_of_their_mean_size": 4.1}, "RPBE against r²SCAN": {"on_each_member's_sign": {"agree": 3, "disagree": 0}, "on_each_pair's_order": {"agree": 3, "disagree": 0}, "mean_difference": 0.11, "mean_absolute_difference_as_percent_of_the_mean_size": 7.9, "mean_absolute_difference_in_changes_between_members_as_percent_of_their_mean_size": 11.2}}}]}